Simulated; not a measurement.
{"title": "O dissolved in WC, between its sites and at its vacancies", "series": ["Light impurities in WC, at C vacancies", "Light impurities in WC, at W vacancies", "Light impurities in WC, between the sites", "O in conducting carbides, at vacancies", "O in conducting carbides, between the sites"], "method": "Plane-wave PAW DFT in VASP 6.6.1, in a neutral periodic cell of the ideal crystal, of fixed size, with no spin–orbit coupling. The supercells have no spin, though PBEsol tested the guest's main structures for a moment. The learned potentials PET-MAD-S 1.6 and PET-OMAD-S 1.0 proposed structures and shaped the optimiser's steps, and give none of the values. r²SCAN relaxed them with quicker settings: a coarse 2×2×2 k-mesh, a smearing of 0.2 eV, a cutoff of 400 eV, and softer PAW datasets, some with fewer semicore shells. Those also gave the guest's force constants, by central differences with the host held still. Its final energies are single points at 500 eV, with the recommended or harder datasets, on a 5×5×5 mesh in the coarse mesh's density (Harris's energy), extrapolated from a smearing of 0.1 eV to none. For those each structure was given any symmetry that it had within 0.1 Å, and stretched to those datasets' lattice, which was relaxed at 800 eV. r²SCAN+rVV10, PBEsol and RPBE gave single points at those structures on the coarse mesh, stretched to each one's own lattice (for r²SCAN+rVV10 only to first order, by the pressure), and take r²SCAN's correction for the mesh and its force constants. Each relaxed its own gases and elements.", "search": "Each potential relaxed the guest from starts all over the crystal and within 2.8 Å of each vacancy, and shook the lowest forms. Forms with a neighbour of another element in the vacancy, and the guest at that neighbour's site, were also sought. r²SCAN screened the unlike low ones by single points, and relaxed the likeliest. A lower form can be missed, and the guest meets no other defect or guest. Twenty random cases were searched again, harder and from another seed but with the same potentials. They gave no lower interstitial, and one trap that was 0.04 eV lower. ", "definitions": "A solution energy is that of putting one guest atom in the crystal, in the lowest form found, and is positive where that costs energy. It's static unless it has the zero-point energies, of the guest and the gas alone. At a vacancy the guest may take the empty site or lie beside it, and the removed atom joins its own pure element (diamond; body-centred cubic W), so those energies are lower in a crystal that is poor in that element, and the sites are not for one equilibrium. A binding energy is that gained when an interstitial guest meets a vacancy that is already there. A solubility is the guests per host atom in equilibrium with 1 bar of each named gas, for an ideal gas and guests that don't meet. Above about −2 it only says how far the guest's activity must fall for the solution to be dilute, and any compound that the guest forms with the host would cap it. Values at a temperature count the guest's own harmonic vibrations and its equivalent places, but not the host's vibrations, expansion, melting or changes of phase, which can be worth a decade or two. A relaxation volume is the defect's swelling of the crystal at a fixed shape: the rise in the cell's pressure times its volume, over the bulk modulus for an even scaling of the perfect crystal. A free crystal's can differ much where the crystal is anisotropic or its atoms shift under pressure, and a small one even in sign. The strain energy is roughly what the even swelling would release, and hasn't been taken off.", "known_errors": "We found no sound measurement for this sort of guest and host, so these values are unchecked. In tests, a still finer mesh moved solution and binding energies by up to 0.07 eV (6%) in eight cases, harder datasets at 600 eV by up to 0.04 eV (1%) in six, and a self-consistent density moved five solution energies by up to 0.03 eV (1%). Seventeen metals' vacancies were within 3% of a second program's. The fine mesh's own correction can be 0.6 eV (20 to 60%), so the other methods, which borrow it, aren't wholly independent. The cell's size wasn't tested. Relaxation volumes come from the coarse mesh, and were up to 12% off for five interstitials, and probably about 20% for copper's vacancy, though one doubtful test gave 50%.", "host": {"name": "WC", "structure": "WC type", "space_group": "P-6m2 (187)", "r²SCAN lattice constants, Å": [2.917, 2.917, 2.839], "r²SCAN bulk modulus, under a uniform stretch with no relaxation, GPa": 405, "supercell": "128 sites, about 11 Å or more from their images", "formation energy, eV per atom": {"r²SCAN": -0.21, "r²SCAN+rVV10": -0.21, "PBEsol": -0.23, "RPBE": -0.19}, "r²SCAN mean Bader charges, e": {"W": 1.43, "C": -1.43}}, "forms": {"as an interstitial": {"solution energy, eV": {"from O₂ gas": {"static": {"r²SCAN": 2.02, "r²SCAN+rVV10": 1.92, "PBEsol": 2.09, "RPBE": 2.49}, "with zero-point energies": {"r²SCAN": 2.11, "r²SCAN+rVV10": 2.01, "PBEsol": 2.18, "RPBE": 2.58}}, "from H₂O, leaving H₂": {"static": {"r²SCAN": 4.51, "r²SCAN+rVV10": 4.41, "PBEsol": 4.73, "RPBE": 4.85}, "with zero-point energies": {"r²SCAN": 4.35, "r²SCAN+rVV10": 4.24, "PBEsol": 4.57, "RPBE": 4.7}}}, "agreement": "r²SCAN, r²SCAN+rVV10, PBEsol and RPBE put the static solution energy from O₂ gas from 1.92 to 2.49 eV, a spread of 28% of r²SCAN's value.", "log₁₀ of the solubility in this form": {"under O₂": {"100 °C": {"r²SCAN": -33.5, "r²SCAN+rVV10": -32.1, "PBEsol": -34.4, "RPBE": -39.8}, "400 °C": {"r²SCAN": -21.0, "r²SCAN+rVV10": -20.2, "PBEsol": -21.5, "RPBE": -24.5}, "800 °C": {"r²SCAN": -15.2, "r²SCAN+rVV10": -14.7, "PBEsol": -15.5, "RPBE": -17.4}}, "under H₂O and H₂": {"100 °C": {"r²SCAN": -61.8, "r²SCAN+rVV10": -60.4, "PBEsol": -64.7, "RPBE": -66.6}, "400 °C": {"r²SCAN": -35.5, "r²SCAN+rVV10": -34.7, "PBEsol": -37.2, "RPBE": -38.2}, "800 °C": {"r²SCAN": -23.2, "r²SCAN+rVV10": -22.7, "PBEsol": -24.3, "RPBE": -24.9}}}, "r²SCAN's lowest form": {"form": "The guest lies 1.68 Å from the nearest site, which is one of W.", "guest's nearest atoms' distances, Å": {"W": [1.86, 1.86, 1.86], "C": [2.31, 2.31, 2.31, 2.31, 2.31, 2.31]}, "guest's Bader charge, e": -1.09, "guest's Bader volume, Å³": 6.7, "quanta of the guest's vibrations, meV": [53, 115, 115], "relaxation volume, Å³": 9.5, "strain energy of the fixed cell, eV": 0.09, "atoms around the guest (x y z from it, Å)": "W -1.61 -0.93 0.00; W 1.61 -0.93 0.00; W 0.00 1.86 0.00; C -1.54 0.89 1.48; C -1.54 0.89 -1.48; C 1.54 0.89 1.48; C 1.54 0.89 -1.48; C 0.00 -1.78 1.48; C 0.00 -1.78 -1.48; W -1.46 -0.84 2.83; W -1.46 -0.84 -2.83; W 1.46 -0.84 2.83; W 1.46 -0.84 -2.83; W 0.00 1.69 2.83; W 0.00 1.69 -2.83; W -2.92 1.69 0.00; W 2.92 1.69 0.00; W 0.00 -3.38 0.00"}}, "at the C vacancy": {"lone vacancy's formation energy, eV": {"r²SCAN": 2.55, "r²SCAN+rVV10": 2.63, "PBEsol": 2.61, "RPBE": 2.36}, "solution energy, with the making of the vacancy, eV": {"from O₂ gas": {"static": {"r²SCAN": -2.11, "r²SCAN+rVV10": -2.23, "PBEsol": -1.92, "RPBE": -1.35}, "with zero-point energies": {"r²SCAN": -2.08, "r²SCAN+rVV10": -2.2, "PBEsol": -1.89, "RPBE": -1.31}}, "from H₂O, leaving H₂": {"static": {"r²SCAN": 0.37, "r²SCAN+rVV10": 0.26, "PBEsol": 0.71, "RPBE": 1.02}, "with zero-point energies": {"r²SCAN": 0.15, "r²SCAN+rVV10": 0.04, "PBEsol": 0.5, "RPBE": 0.81}}}, "binding energy, eV": {"static": {"r²SCAN": 6.69, "r²SCAN+rVV10": 6.78, "PBEsol": 6.62, "RPBE": 6.2}, "with zero-point energies": {"r²SCAN": 6.74, "r²SCAN+rVV10": 6.83, "PBEsol": 6.68, "RPBE": 6.25}}, "agreement": "r²SCAN, r²SCAN+rVV10, PBEsol and RPBE put the static binding energy from 6.20 to 6.78 eV, a spread of 9% of r²SCAN's value.", "log₁₀ of the vacancies per host atom that would trap half of the guests": {"100 °C": {"r²SCAN": -91.5, "r²SCAN+rVV10": -92.7, "PBEsol": -90.7, "RPBE": -84.9}, "400 °C": {"r²SCAN": -51.1, "r²SCAN+rVV10": -51.7, "PBEsol": -50.6, "RPBE": -47.4}, "800 °C": {"r²SCAN": -32.3, "r²SCAN+rVV10": -32.8, "PBEsol": -32.0, "RPBE": -30.0}}, "in r²SCAN": {"form": "The guest is on a site of C, 0.0 Å from its centre.", "guest's nearest atoms' distances, Å": {"W": [2.24, 2.24, 2.24, 2.24, 2.24, 2.24], "C": [2.82, 2.82, 2.91, 2.91, 2.91, 2.91, 2.91, 2.91]}, "guest's Bader charge, e": -1.24, "guest's Bader volume, Å³": 8.6, "quanta of the guest's vibrations, meV": [52, 58, 58], "relaxation volume, Å³": 0.0, "strain energy of the fixed cell, eV": 0.0, "atoms around the guest (x y z from it, Å)": "W 0.00 -1.71 -1.45; W 0.00 -1.71 1.45; W -1.48 0.85 -1.45; W -1.48 0.85 1.45; W 1.48 0.85 -1.45; W 1.48 0.85 1.45; C 0.00 0.00 2.82; C 0.00 0.00 -2.82; C 2.91 0.01 0.00; C -2.91 0.01 0.00; C -1.46 2.51 0.00; C 1.46 2.51 0.00; C 1.45 -2.52 0.00; C -1.45 -2.52 0.00"}}, "at the W vacancy": {"lone vacancy's formation energy, eV": {"r²SCAN": 6.42, "r²SCAN+rVV10": 6.64, "PBEsol": 6.71, "RPBE": 6.02}, "solution energy, with the making of the vacancy, eV": {"from O₂ gas": {"static": {"r²SCAN": 4.16, "r²SCAN+rVV10": 4.2, "PBEsol": 4.36, "RPBE": 4.49}, "with zero-point energies": {"r²SCAN": 4.19, "r²SCAN+rVV10": 4.23, "PBEsol": 4.4, "RPBE": 4.52}}, "from H₂O, leaving H₂": {"static": {"r²SCAN": 6.64, "r²SCAN+rVV10": 6.68, "PBEsol": 7.0, "RPBE": 6.85}, "with zero-point energies": {"r²SCAN": 6.42, "r²SCAN+rVV10": 6.47, "PBEsol": 6.79, "RPBE": 6.64}}}, "binding energy, eV": {"static": {"r²SCAN": 4.29, "r²SCAN+rVV10": 4.36, "PBEsol": 4.44, "RPBE": 4.03}, "with zero-point energies": {"r²SCAN": 4.34, "r²SCAN+rVV10": 4.42, "PBEsol": 4.49, "RPBE": 4.08}}, "agreement": "r²SCAN, r²SCAN+rVV10, PBEsol and RPBE put the static binding energy from 4.03 to 4.44 eV, a spread of 10% of r²SCAN's value.", "log₁₀ of the vacancies per host atom that would trap half of the guests": {"100 °C": {"r²SCAN": -59.9, "r²SCAN+rVV10": -60.9, "PBEsol": -61.9, "RPBE": -56.3}, "400 °C": {"r²SCAN": -33.9, "r²SCAN+rVV10": -34.4, "PBEsol": -35.0, "RPBE": -31.9}, "800 °C": {"r²SCAN": -21.8, "r²SCAN+rVV10": -22.2, "PBEsol": -22.5, "RPBE": -20.6}}, "in r²SCAN": {"form": "The guest is on a site of C, 0.08 Å from its centre. Site with no atom of its own within 0.7 Å: W (2.3 Å from the guest). An atom of C (3.7 Å from the guest) lies off the sites, or shares one.", "guest's nearest atoms' distances, Å": {"W": [2.16, 2.16, 2.18, 2.24, 2.24], "C": [2.75]}, "guest's Bader charge, e": -1.21, "guest's Bader volume, Å³": 9.6, "quanta of the guest's vibrations, meV": [55, 57, 60], "relaxation volume, Å³": -0.9, "strain energy of the fixed cell, eV": 0.0, "atoms around the guest (x y z from it, Å)": "W -1.47 0.81 1.37; W 1.47 0.81 1.37; W 0.00 -1.75 1.30; W -1.45 0.79 -1.51; W 1.45 0.79 -1.51; C 0.00 -0.05 2.75; C -1.46 2.47 -0.07; C 1.46 2.47 -0.07; C 2.90 -0.06 -0.07; C -2.90 -0.06 -0.07; C 0.00 0.04 -2.97; C 1.50 -2.60 0.00; C -1.50 -2.60 0.00"}}}, "run_times": ["a perfect crystal, relaxed in r²SCAN in VASP, 4 runs (1 to 2 atoms): 68 to 289 s each on 32 vCPUs (AMD EPYC, Intel Xeon).", "a perfect crystal, relaxed in PBEsol in VASP, 3 runs (1 to 2 atoms): 49 to 114 s each on 32 vCPUs (AMD EPYC).", "a perfect crystal, relaxed in RPBE in VASP, 3 runs (1 to 2 atoms): 35 to 168 s each on 32 vCPUs (AMD EPYC, Intel Xeon).", "a perfect crystal, relaxed in r²SCAN+rVV10 in VASP, 3 runs (1 to 2 atoms): 68 to 114 s each on 32 vCPUs (AMD EPYC).", "a reference gas, relaxed in r²SCAN in VASP, with its vibrations, 3 runs (2 to 3 atoms): 197 to 478 s each on 16 vCPUs (AMD EPYC).", "a reference gas, relaxed in PBEsol in VASP, with its vibrations, 3 runs (2 to 3 atoms): 195 to 297 s each on 16 vCPUs (AMD EPYC, Intel Xeon).", "a reference gas, relaxed in RPBE in VASP, with its vibrations, 3 runs (2 to 3 atoms): 90 to 297 s each on 16 vCPUs (AMD EPYC, Intel Xeon).", "a reference gas, relaxed in r²SCAN+rVV10 in VASP, with its vibrations, 3 runs (2 to 3 atoms): 550 to 1,077 s each on 16 vCPUs (AMD EPYC).", "single points in r²SCAN and r²SCAN+rVV10 in VASP, with Bader charges by critic2, and r²SCAN's levels on the fine mesh, 7 runs (127 to 129 atoms): 2,466 to 8,809 s each on 32 vCPUs (AMD EPYC, Intel Xeon).", "a PBEsol single point in VASP, on the coarse mesh, 7 runs (127 to 129 atoms): 568 to 1,118 s each on 16 vCPUs (AMD EPYC, Intel Xeon).", "a RPBE single point in VASP, on the coarse mesh, 7 runs (127 to 129 atoms): 818 to 1,569 s each on 16 vCPUs (AMD EPYC, Intel Xeon).", "a search for forms and paths with the learned potential PET-MAD-S 1.6, which only proposes structures (129 atoms): 2,860 s on 8 vCPUs (AMD EPYC).", "a search for forms and paths with the learned potential PET-OMAD-S 1.0, which only proposes structures (129 atoms): 1,132 s on 8 vCPUs (AMD EPYC).", "the choice of the next runs, with any further paths from the learned potential PET-MAD-S 1.6, 13 runs: 1 to 5 s each on 4 vCPUs (AMD EPYC, Intel Xeon).", "a r²SCAN single point in VASP, to screen a proposed structure, 42 runs (127 to 129 atoms): 564 to 1,873 s each on 16 vCPUs (AMD EPYC, Intel Xeon).", "a r²SCAN relaxation in VASP, with the guest's force constants, 4 runs (128 to 129 atoms): 1,501 to 6,530 s each on 32 vCPUs (AMD EPYC).", "a r²SCAN search for a saddle in VASP, with the guest's force constants and a descent to its ends, 3 runs (129 atoms): 1,499 to 4,228 s each on 32 vCPUs (AMD EPYC).", "a r²SCAN search for a saddle in VASP, from an elastic band, with the guest's force constants and a descent to its ends (129 atoms): 15,821 s on 32 vCPUs (Intel Xeon).", "PBEsol single points in VASP, with and without spin, 4 runs (128 to 129 atoms): 1,128 to 2,137 s each on 16 vCPUs (AMD EPYC, Intel Xeon).", "a search for single sites' forms with the learned potential PET-MAD-S 1.6, which only proposes structures, 2 runs (127 atoms): 602 to 672 s each on 4 vCPUs (AMD EPYC).", "a search for single sites' forms with the learned potential PET-OMat-S 1.0, which only proposes structures, 2 runs (127 atoms): 500 to 505 s each on 4 vCPUs (AMD EPYC).", "a r²SCAN relaxation in VASP, 2 runs (127 atoms): 729 to 966 s each on 32 vCPUs (AMD EPYC).", "a search for the guest's forms at a vacancy with the learned potential PET-MAD-S 1.6, which only proposes structures, 4 runs (128 atoms): 199 to 658 s each on 8 vCPUs (AMD EPYC, Intel Xeon).", "a search for the guest's forms at a vacancy with the learned potential PET-OMAD-S 1.0, which only proposes structures, 2 runs (128 atoms): 145 to 278 s each on 8 vCPUs (AMD EPYC)."]}